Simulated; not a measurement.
{"material": "Pnma SrCaSn(001) on Pnnm FeAs₂(010)", "family": "junctions of semiconductors and insulators", "design": {"substrate": "FeAs2", "film": "SrCaSn", "fit": 1}, "method": "One abrupt interface between two stoichiometric slabs in vacuum, at 0 K, with the film strained to the substrate. Indices are on the axes of each space group's standard setting. Each crystal was relaxed beforehand in r²SCAN+rVV10 in VASP. The learned potential PET-MAD ranked its faces and endings, and with D3 chose the arrangement, and but for magnetic metals and some other magnets set the film's thinning and inner displacements and each slab's far face, which DFT holds as they are. r²SCAN+rVV10 in our DFT code (PAW, 480 eV, dipole correction) relaxed up to 6 Å on each side of the interface, and the same atoms of each slab alone, for up to three pairs of endings. The values are those of the pair with the highest work of separation less the cost of its two cuts, which is the potential's less what the bare slabs gain in DFT. Band edges are those of the unstrained bulk crystals in HSE06, plus any spin–orbit shift from r²SCAN in VASP, lined up by the atoms' potentials in each slab's middle, and followed to the interface along any field there.", "check_against_measurements": {"summary": "The valence offsets were compared with published measurements on 103 pairs, whatever face was measured, and the conduction offsets on 40, many of them derived from measured gaps. They were 0.91 and 0.93 eV off (root mean square). Half of the valence offsets were within 0.38 eV, but 19 missed by over 1 eV, and the worst by 3.9 eV. Sorted afterwards, those with a face that is said to be made neutral by a partly filled plane, or with a warning of a field, did no better than predicting no change, and those with a gap of over 6 eV were about 1.2 eV off. The work and the dipole are unchecked. About a fifth of the library was added after this comparison: most of its magnets, ordered alloys and semimetals, every crystal of over 24 atoms, and those with Pr, Nd or a noble gas.", "properties": {"valence offset": {"bar": "missed, with a mean error in a change of 0.92 eV, against a bar of 0.35 and 1.76 for predicting no change", "least_change_taken_as_resolved": "0.95 eV"}, "conduction offset": {"bar": "missed, with a mean error in a change of 0.70 eV, against a bar of 0.35 and 1.42 for predicting no change", "least_change_taken_as_resolved": "0.95 eV"}}}, "warnings": ["FeAs₂ is taken to have no magnetic order, and so has no spin here, whether or not r²SCAN would give it a moment.", "Nothing tests how far the two crystals would react in time, or whether this interface could be grown. Other faces, endings or oxygen contents can give very different values."], "caution": "Some of these results are doubtful; see the notes after them.", "substrate": {"formula": "FeAs2", "space_group": "Pnnm", "lattice_lengths_A": [5.241, 5.952, 2.864], "face": "(010)", "cells_in_the_ending": 1, "outer_planes_before_relaxing": "As, Fe at 0.8 Å, As at 1.6 Å, As at 3.0 Å", "on_the_relaxed_bare_face": "each element's outermost atom lies at a depth of 0.0 Å for As and 1.0 Å for Fe", "hse06_gap_eV": 1.32, "r2scan_rvv10_gap_without_spin_orbit_coupling_eV": 0.52, "spin_orbit_coupling_included": true, "bare_ionisation_energy_eV": 5.91, "bare_electron_affinity_eV": 4.59}, "film": {"formula": "SrCaSn", "space_group": "Pnma", "lattice_lengths_A": [8.417, 5.141, 9.607], "face": "(001)", "cells_in_the_ending": 1, "outer_planes_before_relaxing": "Sr, Sn at 0.7 Å, Ca at 1.1 Å, Ca at 2.4 Å", "on_the_relaxed_bare_face": "each element's outermost atom lies at a depth of 0.0 Å for Sr, 0.7 Å for Sn and 0.8 Å for Ca", "note": "The lattice lengths are the unstrained crystal's, and the bare levels the strained film's.", "hse06_gap_eV": 0.62, "r2scan_rvv10_gap_without_spin_orbit_coupling_eV": 0.57, "spin_orbit_coupling_included": true, "bare_ionisation_energy_eV": 2.8, "bare_electron_affinity_eV": 2.18}, "fit": "1 cell of SrCaSn(001) on 3 of FeAs₂(010), with [010] along [100], in 45.0 Å² and 102 atoms; the film is strained by +2.1% and +1.9% in the plane and −1.7% along its normal", "values": {"valence_offset_eV": 0.63, "conduction_offset_eV": -0.08, "work_of_separation_J_per_m2": 1.37, "shortest_distance_across_A": 2.7, "interface_dipole_eV": -2.48, "alignment": "between types I and II, as the two conduction edges are nearly level"}, "standard_errors": {}, "definitions": {"valence_offset_eV": "The film's valence edge less the substrate's.", "conduction_offset_eV": "The film's conduction edge less the substrate's.", "work_of_separation_J_per_m2": "The energy to part the interface into two relaxed slabs, with the film still strained.", "shortest_distance_across_A": "The shortest distance between an atom of the substrate and one of the film.", "interface_dipole_eV": "How far joining raises the film's levels against the substrate's, from where a common vacuum level puts them."}, "search": ["the learned potential PET-MAD, with D3's dispersion, relaxed 32 placings, and has a work of separation of 1.46 J/m² for this one", "FeAs₂ ends, before relaxing and in one cell of its face, in As, Fe at 0.8 Å, As at 1.6 Å, As at 3.0 Å", "SrCaSn ends, before relaxing and in one cell of its face, in Sr, Sn at 0.7 Å, Ca at 1.1 Å, Ca at 2.4 Å"], "other_endings": [], "bonding": "shortest distance across 2.70 Å (Sn–As, the film's atom first); contacts within 1.17 times their covalent radii and 0.7 Å of both atoms' shortest: Sn–As 2.2 per nm² at 2.70 Å, Ca–As 4.4 per nm² at 2.87–3.05 Å, Sr–Fe 2.2 per nm² at 2.99 Å, Sr–As 8.9 per nm² at 3.22–3.64 Å", "structure": {"cell_A": [[0.0, 5.241, 0.0], [-8.591, 0.0, 0.0], [0.0, 0.0, 60.48]], "symbols": "As Fe As As Fe As As Fe As As Fe As As Fe As As Fe As As Fe As As Fe As As Fe As As Fe As As Fe As As Fe As As Fe As As Fe As As Fe As As Fe As As Fe As As Fe As As Fe As As Fe As As Fe As As Fe As As Fe As As Fe As Sr Sn Ca Ca Sn Sr Sr Sn Ca Ca Sn Sr Sr Sn Ca Ca Sn Sr Sr Sn Ca Ca Sn Sr Sr Sn Ca Ca Sn Sr", "substrate_atoms": 72, "positions_from_the_learned_potential_A": [[-5.72, 4.29, 7.08], [-4.3, 2.69, 8.04], [-5.72, 0.96, 8.72], [-4.29, 3.56, 10.11], [-5.72, 0.0, 10.9], [-4.29, 1.67, 11.71], [-5.73, 4.31, 13.03], [-4.3, 2.62, 13.85], [-5.73, 0.94, 14.67], [-4.3, 3.56, 16.01], [-5.73, 0.0, 16.83], [-4.3, 1.69, 17.65], [-5.73, 4.31, 18.99], [-4.3, 2.62, 19.8], [-5.73, 0.94, 20.62], [-4.3, 3.56, 21.96], [-5.73, 0.0, 22.78], [-4.3, 1.69, 23.6], [-5.73, 4.29, 24.91], [-4.3, 2.62, 25.74], [-5.72, 0.94, 26.51], [-4.29, 3.6, 27.89], [-5.71, 0.07, 28.59], [-4.29, 1.67, 29.51], [-2.86, 4.29, 7.08], [-1.43, 2.69, 8.04], [-2.86, 0.96, 8.72], [-1.43, 3.56, 10.11], [-2.86, 0.0, 10.9], [-1.43, 1.67, 11.71], [-2.86, 4.31, 13.03], [-1.43, 2.62, 13.85], [-2.86, 0.94, 14.67], [-1.43, 3.56, 16.01], [-2.86, 0.0, 16.83], [-1.43, 1.69, 17.65], [-2.86, 4.31, 18.99], [-1.43, 2.62, 19.8], [-2.86, 0.94, 20.62], [-1.43, 3.56, 21.96], [-2.86, 0.0, 22.78], [-1.43, 1.69, 23.6], [-2.86, 4.29, 24.91], [-1.44, 2.62, 25.75], [-2.87, 0.93, 26.52], [-1.44, 3.58, 27.91], [-2.87, 0.06, 28.6], [-1.44, 1.6, 29.64], [-8.59, 4.29, 7.08], [-7.16, 2.69, 8.04], [-8.59, 0.96, 8.72], [-7.16, 3.56, 10.11], [-8.59, 0.0, 10.9], [-7.16, 1.67, 11.71], [0.0, 4.31, 13.03], [-7.16, 2.62, 13.85], [0.0, 0.94, 14.67], [-7.16, 3.56, 16.01], [0.0, 0.0, 16.83], [-7.16, 1.69, 17.65], [0.0, 4.31, 18.99], [-7.16, 2.62, 19.8], [0.0, 0.94, 20.62], [-7.16, 3.56, 21.96], [0.0, 0.0, 22.78], [-7.16, 1.69, 23.6], [-0.01, 4.28, 24.91], [-7.16, 2.62, 25.75], [-0.01, 0.93, 26.49], [-7.16, 3.64, 27.88], [-0.01, 0.05, 28.57], [-7.15, 1.61, 29.53], [-0.29, 1.52, 53.4], [-2.22, 4.13, 52.7], [-5.38, 4.13, 52.64], [-3.13, 1.51, 51.18], [-6.37, 1.51, 50.96], [-0.16, 4.13, 50.11], [-4.46, 4.14, 48.86], [-2.03, 1.52, 48.14], [-7.34, 1.51, 47.81], [-1.31, 4.14, 46.45], [-6.63, 4.14, 46.13], [-4.15, 1.52, 45.41], [-8.45, 1.52, 44.13], [-2.33, 4.14, 43.41], [-5.61, 4.14, 43.09], [-3.04, 1.51, 41.72], [-6.32, 1.51, 41.4], [-0.2, 4.13, 40.69], [-4.5, 4.13, 39.4], [-2.03, 1.52, 38.69], [-7.34, 1.51, 38.37], [-1.31, 4.14, 37.0], [-6.63, 4.14, 36.68], [-4.15, 1.52, 35.95], [-8.59, 1.52, 34.71], [-2.35, 4.15, 33.98], [-5.56, 4.13, 33.61], [-3.12, 1.53, 32.14], [-6.52, 1.49, 32.17], [-0.09, 4.04, 31.2]], "relaxed_positions_A": [[-5.72, 4.29, 7.08], [-4.3, 2.69, 8.04], [-5.72, 0.96, 8.72], [-4.29, 3.56, 10.11], [-5.72, 0.0, 10.9], [-4.29, 1.67, 11.71], [-5.73, 4.31, 13.03], [-4.3, 2.62, 13.85], [-5.73, 0.94, 14.67], [-4.3, 3.56, 16.01], [-5.73, 0.0, 16.83], [-4.3, 1.69, 17.65], [-5.73, 4.31, 18.99], [-4.3, 2.62, 19.8], [-5.73, 0.94, 20.62], [-4.3, 3.56, 21.96], [-5.73, 0.0, 22.78], [-4.3, 1.69, 23.6], [-5.72, 4.29, 24.93], [-4.29, 2.62, 25.76], [-5.71, 0.94, 26.54], [-4.28, 3.57, 27.92], [-5.7, 0.06, 28.63], [-4.26, 1.66, 29.55], [-2.86, 4.29, 7.08], [-1.43, 2.69, 8.04], [-2.86, 0.96, 8.72], [-1.43, 3.56, 10.11], [-2.86, 0.0, 10.9], [-1.43, 1.67, 11.71], [-2.86, 4.31, 13.03], [-1.43, 2.62, 13.85], [-2.86, 0.94, 14.67], [-1.43, 3.56, 16.01], [-2.86, 0.0, 16.83], [-1.43, 1.69, 17.65], [-2.86, 4.31, 18.99], [-1.43, 2.62, 19.8], [-2.86, 0.94, 20.62], [-1.43, 3.56, 21.96], [-2.86, 0.0, 22.78], [-1.43, 1.69, 23.6], [-2.86, 4.29, 24.93], [-1.43, 2.61, 25.77], [-2.86, 0.94, 26.54], [-1.42, 3.58, 27.93], [-2.84, 0.04, 28.61], [-1.44, 1.55, 29.7], [-8.59, 4.29, 7.08], [-7.16, 2.69, 8.04], [-8.59, 0.96, 8.72], [-7.16, 3.56, 10.11], [-8.59, 0.0, 10.9], [-7.16, 1.67, 11.71], [0.0, 4.31, 13.03], [-7.16, 2.62, 13.85], [0.0, 0.94, 14.67], [-7.16, 3.56, 16.01], [0.0, 0.0, 16.83], [-7.16, 1.69, 17.65], [0.0, 4.31, 18.99], [-7.16, 2.62, 19.8], [0.0, 0.94, 20.62], [-7.16, 3.56, 21.96], [0.0, 0.0, 22.78], [-7.16, 1.69, 23.6], [0.0, 4.29, 24.92], [-7.15, 2.61, 25.78], [0.0, 0.93, 26.52], [-7.16, 3.62, 27.93], [-0.02, 0.05, 28.6], [-7.14, 1.57, 29.6], [-0.34, 1.5, 53.45], [-2.28, 4.12, 52.75], [-5.43, 4.12, 52.68], [-3.18, 1.5, 51.22], [-6.42, 1.5, 51.0], [-0.22, 4.12, 50.15], [-4.51, 4.12, 48.91], [-2.08, 1.5, 48.18], [-7.39, 1.5, 47.86], [-1.36, 4.12, 46.49], [-6.68, 4.12, 46.17], [-4.2, 1.5, 45.46], [-8.5, 1.5, 44.17], [-2.38, 4.12, 43.46], [-5.66, 4.12, 43.14], [-3.1, 1.5, 41.77], [-6.37, 1.5, 41.45], [-0.25, 4.11, 40.73], [-4.55, 4.12, 39.45], [-2.08, 1.5, 38.73], [-7.39, 1.5, 38.41], [-1.36, 4.12, 37.04], [-6.68, 4.12, 36.72], [-4.2, 1.49, 36.01], [-8.69, 1.49, 34.79], [-2.43, 4.11, 34.02], [-5.62, 4.09, 33.67], [-3.17, 1.49, 32.21], [-6.63, 1.45, 32.25], [-0.12, 4.01, 31.3]], "largest_force_eV_per_A": 0.022}, "notes_on_the_results": {"warnings": ["The joined cell has next to no gap in r²SCAN, so the offsets depend on how the states there are filled."]}, "run_times": ["structure search with the learned potential PET-MAD and D3 (102 atoms): 156 s on 16 vCPUs (AMD EPYC).", "r²SCAN+rVV10 potentials and edges of a bulk crystal in our DFT code, 2 runs (6 to 12 atoms): 11 s each on 16 vCPUs (AMD EPYC).", "HSE06 band edges of a bulk crystal in our DFT code, 2 runs (6 to 12 atoms): 8 to 14 s each on 16 vCPUs (AMD EPYC).", "r²SCAN+rVV10 relaxation of a slab in our DFT code, 3 runs (30 to 102 atoms): 49 to 665 s each on 16 vCPUs (AMD EPYC, Intel Xeon).", "r²SCAN+rVV10 single point of a slab in our DFT code, 3 runs (30 to 102 atoms): 48 to 453 s each on 16 vCPUs (AMD EPYC, Intel Xeon)."]}